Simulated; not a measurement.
{"series": "Thermal ALD from Ti(N(CH3)2)4 and Si2Cl6 and then H2", "what_changes": "the film or its face", "about": "These values are gathered from the members' own records, and the series may have further members that aren't given here. A pair of members is compared in the methods that have both. The methods disagree on it if two put it in opposite orders, each by more than any stated margin, and it's otherwise too close to tell if one is within that margin. Signs are counted likewise. A percentage is null where the mean size is within the margin. Agreement between methods doesn't show that they're right.", "quantities": [{"quantity": "the lowest temperature at which the precursor by itself goes on depositing its metal, or a carbide, nitride, oxide or phosphide of it, in K", "methods_and_checks": ["Our own mean-field simulations of thermal ALD on one face of the film, every 25 °C from 50 to 650 °C, with rate constants from plane-wave DFT: rev-vdW-DF2's structures and vibrations, and each functional's single points. Doses are 10 Pa of the precursor for 2 s and 100 Pa of each co-reactant for 10 s. optB88-vdW is close kin to rev-vdW-DF2, and RPBE has no dispersion, which can give a molecule a false barrier to landing. The model has only the film's own surface and buries free carbon only where a quantity says so, so it can miss the decomposition that ends a real window. It assumes that by-products never return, so that an uphill cycle can run, that a dose of Si or B limits itself, and that just one layer of a compound film can react in a cycle, and mixes freely. It also assumes that H and a co-reactant's own species don't crowd the precursor's, though in DFT's layers they do. Many windows rest on that, so a note gives rev-vdW-DF2's value with shared crowding where it differs. Each cycle has its own list of steps, whose choice can change a carbon-bearing precursor's growth hundreds of times, and decide whether there is any. A full layer can jam, since a step's products need their whole size in it, which can give a false lack of growth. Growth can be very sensitive to those sizes: making one residue 7% smaller cut one cycle's a hundredfold, and giving fragments that differ only in H their own sizes, in place of one, moved some onsets by over 200 K, in several functionals alike. Growth counts as the film's where it's near its composition, the precursor doesn't go on depositing with its residues, and no one foreign solid stays favoured, with over one atom a nm² of its foreign elements on the face, through all the doses (in unlimited growth, the precursor's) of the last cycle, or of most of the last ones where they swing. One usually is after some dose, so a real film may be impure. Growth doesn't count as self-limited where a longer dose of the precursor, or of a co-reactant with Al or Zn, was found to raise the deposit steeply, to several layers. All four functionals put every checked deposition from a halide, a carbonyl or RuO4 too far uphill, by about half of its enthalpy's mean size, so a lack of growth, or etching, may be false even where they agree. This model missed our pass mark against published processes (70% of each outcome right, and temperatures within 50 K, better than guessing their median and 75% in order). So did an earlier version, whose cases guided its changes. It ran at its own doses, on flat faces, and is fitted to no case, but wasn't built blind to any. Growth counted, self-limited or not, at any temperature that the paper tried, unless one foreign solid stayed favoured. The figures are rev-vdW-DF2's. Its new cases are too few for a pass. Of 6 processes that grew the metal, it grew it in 3, but all of those are just old cases with one more dose. In 6 that grew an oxide or a nitride, it grew no metal, but nothing else either. For 7 precursors, its temperatures of decomposition were a mean 219 K from the published ones (42% of the absolute temperature; +162 K with its sign), or 120 K (23%; +40 K) if their carbon can become graphite, against 85 K for guessing their median. Many of the published ones are only upper bounds, and one is disputed. On the old cases, which are no test of the changes, it grew the metal in 19 of the 24 that did (RPBE in 4, and rev-vdW-DF2 in 2 if every adsorbate crowds every other), and wrongly in 3 of the 11 that didn't. It was off by 78 K (16%; +58 K) in 18 lowest reported temperatures of growth, against 47 K for guessing, and by 267 K (50%; +255 K) in 8 of decomposition, or 126 K (24%; +37 K) with graphite, against 86 K. Temperatures outside 50 to 650 °C count as those ends, and without graphite 9 of the 15 precursors didn't decompose below 650 °C. Most of the processes that grew the metal burn the ligands of Ru, Rh or Ir, and none confirms the model's growth from a chloride, or of a silicide or an aluminide. The model also missed our pass mark on published processes for Co, Cu, Ni, Pt, W and four nitrides, with no silicide or aluminide among them. They were listed beforehand, but the model was then changed after runs on closely related cycles, and a few weren't calculated. In rev-vdW-DF2 it grew the metal in 13 of 15 that did (7 if every adsorbate crowds every other, and 4 in RPBE), though two of those were only a Cu precursor's own decomposition. The count stayed at 13 until more of nitrogen's steps were added, which made it 14, but that came after these results had been seen, so the gain is no test. It grew the metal in just 2 of 12 more that had been set aside as poorer tests. It grew a conducting nitride in 2 of 10 that did, and only from 450 °C. Of 28 that gave an oxide, another nitride or nothing, it wrongly grew the conductor in 11 (4 with that crowding), and nothing in 14. With O₂ or O₃ as the only co-reactant, all 12 processes of Co, Cu, Ni and W really gave oxides, but it gave the metal in 7. It was off by a mean 122 K (23% of the absolute temperature; +89 K with its sign) in 11 lowest reported temperatures of growth, most of all on the nitrides, against 79 K for guessing their median. In 11 temperatures of decomposition, many only bounds and none on Cu or Ni, it was off by 264 K (51%; +264 K), or 135 K (26%; +84 K) with graphite, against 66 K. Those figures count as 650 °C the 2 that didn't grow below that, and the 7 that didn't decompose (1 with graphite)."], "members": [{"member": "C49-TiSi₂(021)", "note": "No temperature can be given in rev-vdW-DF2, r²SCAN+rVV10, optB88-vdW and RPBE. The precursor's carbon has no sink in the model's main runs, so any that stays shuts the face, and limits the growth by assumption. A lack of deposition by the precursor alone, or a window's upper end, is therefore no sign that it's stable. In the other limit, if its carbon can also become graphite with no barrier, which may be too easy, the precursor alone first goes on depositing at 600 °C in rev-vdW-DF2. Only bare C atoms and chains become graphite, so any other fragments can jam the face, and delay that by over 100 K."}, {"member": "C54-TiSi₂(111)", "note": "No temperature can be given in RPBE. With shared crowding, 448 K. Any metal from the precursor by itself grows at this compound face's rates, though it would soon cover the face, so such growth may be false. The precursor's carbon has no sink in the model's main runs, so any that stays shuts the face, and limits the growth by assumption. A lack of deposition by the precursor alone, or a window's upper end, is therefore no sign that it's stable. In the other limit, if its carbon can also become graphite with no barrier, which may be too easy, the precursor alone first goes on depositing at 150 °C in rev-vdW-DF2. Only bare C atoms and chains become graphite, so any other fragments can jam the face, and delay that by over 100 K. Near or below the simulated amounts of N*, DFT's layers rebuild the face or react, so their saturation is unsure, and a real face may go on reacting.", "rev-vdW-DF2": 523.0, "r²SCAN+rVV10": 523.0, "optB88-vdW": 473.0}, {"member": "C54-TiSi₂(131)", "note": "No temperature can be given in rev-vdW-DF2, r²SCAN+rVV10, optB88-vdW and RPBE. The precursor's carbon has no sink in the model's main runs, so any that stays shuts the face, and limits the growth by assumption. A lack of deposition by the precursor alone, or a window's upper end, is therefore no sign that it's stable. In the other limit, if its carbon can also become graphite with no barrier, which may be too easy, the precursor alone first goes on depositing at 375 °C in rev-vdW-DF2. Only bare C atoms and chains become graphite, so any other fragments can jam the face, and delay that by over 100 K. Near or below the simulated amounts of N*, DFT's layers rebuild the face or react, so their saturation is unsure, and a real face may go on reacting."}, {"member": "TiSi(210)", "note": "No temperature can be given in RPBE. With shared crowding, 498 K. Any metal from the precursor by itself grows at this compound face's rates, though it would soon cover the face, so such growth may be false. The precursor's carbon has no sink in the model's main runs, so any that stays shuts the face, and limits the growth by assumption. A lack of deposition by the precursor alone, or a window's upper end, is therefore no sign that it's stable. In the other limit, if its carbon can also become graphite with no barrier, which may be too easy, the precursor alone first goes on depositing at 200 °C in rev-vdW-DF2. Only bare C atoms and chains become graphite, so any other fragments can jam the face, and delay that by over 100 K. Near or below the simulated amounts of N*, DFT's layers rebuild the face or react, so their saturation is unsure, and a real face may go on reacting.", "rev-vdW-DF2": 548.0, "r²SCAN+rVV10": 598.0, "optB88-vdW": 548.0}, {"member": "Ti₅Si₃(0001)", "note": "No temperature can be given in rev-vdW-DF2, r²SCAN+rVV10, optB88-vdW and RPBE. The precursor's carbon has no sink in the model's main runs, so any that stays shuts the face, and limits the growth by assumption. A lack of deposition by the precursor alone, or a window's upper end, is therefore no sign that it's stable. In the other limit, if its carbon can also become graphite with no barrier, which may be too easy, the precursor alone still stops up to 650 °C in rev-vdW-DF2. Other residues, or fragments that don't reach bare C, can still shut the face, so that is no sign of stability either."}], "agreement": {"margin": 25.0, "all methods": {"on_each_member's_sign": {"agree": 2, "disagree": 0}, "on_each_pair's_order": {"agree": 0, "disagree": 0, "too_close_to_tell": 1}}, "r²SCAN+rVV10 against rev-vdW-DF2": {"on_each_member's_sign": {"agree": 2, "disagree": 0}, "on_each_pair's_order": {"agree": 0, "disagree": 0, "too_close_to_tell": 1}, "mean_difference": 25.0, "mean_absolute_difference_as_percent_of_the_mean_size": 4.7, "mean_absolute_difference_in_changes_between_members_as_percent_of_their_mean_size": null}, "optB88-vdW against rev-vdW-DF2": {"on_each_member's_sign": {"agree": 2, "disagree": 0}, "on_each_pair's_order": {"agree": 0, "disagree": 0, "too_close_to_tell": 1}, "mean_difference": -25.0, "mean_absolute_difference_as_percent_of_the_mean_size": 4.7, "mean_absolute_difference_in_changes_between_members_as_percent_of_their_mean_size": null}}}, {"quantity": "the lowest temperature at which one dose of the precursor by itself leaves a C atom a nm² in broken ligands, in K", "methods_and_checks": ["Our own mean-field simulations of thermal ALD on one face of the film, every 25 °C from 50 to 650 °C, with rate constants from plane-wave DFT: rev-vdW-DF2's structures and vibrations, and each functional's single points. Doses are 10 Pa of the precursor for 2 s and 100 Pa of each co-reactant for 10 s. optB88-vdW is close kin to rev-vdW-DF2, and RPBE has no dispersion, which can give a molecule a false barrier to landing. The model has only the film's own surface and buries free carbon only where a quantity says so, so it can miss the decomposition that ends a real window. It assumes that by-products never return, so that an uphill cycle can run, that a dose of Si or B limits itself, and that just one layer of a compound film can react in a cycle, and mixes freely. It also assumes that H and a co-reactant's own species don't crowd the precursor's, though in DFT's layers they do. Many windows rest on that, so a note gives rev-vdW-DF2's value with shared crowding where it differs. Each cycle has its own list of steps, whose choice can change a carbon-bearing precursor's growth hundreds of times, and decide whether there is any. A full layer can jam, since a step's products need their whole size in it, which can give a false lack of growth. Growth can be very sensitive to those sizes: making one residue 7% smaller cut one cycle's a hundredfold, and giving fragments that differ only in H their own sizes, in place of one, moved some onsets by over 200 K, in several functionals alike. Growth counts as the film's where it's near its composition, the precursor doesn't go on depositing with its residues, and no one foreign solid stays favoured, with over one atom a nm² of its foreign elements on the face, through all the doses (in unlimited growth, the precursor's) of the last cycle, or of most of the last ones where they swing. One usually is after some dose, so a real film may be impure. Growth doesn't count as self-limited where a longer dose of the precursor, or of a co-reactant with Al or Zn, was found to raise the deposit steeply, to several layers. All four functionals put every checked deposition from a halide, a carbonyl or RuO4 too far uphill, by about half of its enthalpy's mean size, so a lack of growth, or etching, may be false even where they agree. This model missed our pass mark against published processes (70% of each outcome right, and temperatures within 50 K, better than guessing their median and 75% in order). So did an earlier version, whose cases guided its changes. It ran at its own doses, on flat faces, and is fitted to no case, but wasn't built blind to any. Growth counted, self-limited or not, at any temperature that the paper tried, unless one foreign solid stayed favoured. The figures are rev-vdW-DF2's. Its new cases are too few for a pass. Of 6 processes that grew the metal, it grew it in 3, but all of those are just old cases with one more dose. In 6 that grew an oxide or a nitride, it grew no metal, but nothing else either. For 7 precursors, its temperatures of decomposition were a mean 219 K from the published ones (42% of the absolute temperature; +162 K with its sign), or 120 K (23%; +40 K) if their carbon can become graphite, against 85 K for guessing their median. Many of the published ones are only upper bounds, and one is disputed. On the old cases, which are no test of the changes, it grew the metal in 19 of the 24 that did (RPBE in 4, and rev-vdW-DF2 in 2 if every adsorbate crowds every other), and wrongly in 3 of the 11 that didn't. It was off by 78 K (16%; +58 K) in 18 lowest reported temperatures of growth, against 47 K for guessing, and by 267 K (50%; +255 K) in 8 of decomposition, or 126 K (24%; +37 K) with graphite, against 86 K. Temperatures outside 50 to 650 °C count as those ends, and without graphite 9 of the 15 precursors didn't decompose below 650 °C. Most of the processes that grew the metal burn the ligands of Ru, Rh or Ir, and none confirms the model's growth from a chloride, or of a silicide or an aluminide. The model also missed our pass mark on published processes for Co, Cu, Ni, Pt, W and four nitrides, with no silicide or aluminide among them. They were listed beforehand, but the model was then changed after runs on closely related cycles, and a few weren't calculated. In rev-vdW-DF2 it grew the metal in 13 of 15 that did (7 if every adsorbate crowds every other, and 4 in RPBE), though two of those were only a Cu precursor's own decomposition. The count stayed at 13 until more of nitrogen's steps were added, which made it 14, but that came after these results had been seen, so the gain is no test. It grew the metal in just 2 of 12 more that had been set aside as poorer tests. It grew a conducting nitride in 2 of 10 that did, and only from 450 °C. Of 28 that gave an oxide, another nitride or nothing, it wrongly grew the conductor in 11 (4 with that crowding), and nothing in 14. With O₂ or O₃ as the only co-reactant, all 12 processes of Co, Cu, Ni and W really gave oxides, but it gave the metal in 7. It was off by a mean 122 K (23% of the absolute temperature; +89 K with its sign) in 11 lowest reported temperatures of growth, most of all on the nitrides, against 79 K for guessing their median. In 11 temperatures of decomposition, many only bounds and none on Cu or Ni, it was off by 264 K (51%; +264 K), or 135 K (26%; +84 K) with graphite, against 66 K. Those figures count as 650 °C the 2 that didn't grow below that, and the 7 that didn't decompose (1 with graphite)."], "members": [{"member": "C49-TiSi₂(021)", "note": "None up to 923 K in RPBE. Perhaps lower in rev-vdW-DF2, r²SCAN+rVV10 and optB88-vdW. The precursor's carbon has no sink in the model's main runs, so any that stays shuts the face, and limits the growth by assumption. A lack of deposition by the precursor alone, or a window's upper end, is therefore no sign that it's stable. In the other limit, if its carbon can also become graphite with no barrier, which may be too easy, the precursor alone first goes on depositing at 600 °C in rev-vdW-DF2. Only bare C atoms and chains become graphite, so any other fragments can jam the face, and delay that by over 100 K.", "rev-vdW-DF2": 323.0, "r²SCAN+rVV10": 323.0, "optB88-vdW": 323.0}, {"member": "C54-TiSi₂(111)", "note": "None up to 923 K in RPBE. Perhaps lower in rev-vdW-DF2 and optB88-vdW. Any metal from the precursor by itself grows at this compound face's rates, though it would soon cover the face, so such growth may be false. The precursor's carbon has no sink in the model's main runs, so any that stays shuts the face, and limits the growth by assumption. A lack of deposition by the precursor alone, or a window's upper end, is therefore no sign that it's stable. In the other limit, if its carbon can also become graphite with no barrier, which may be too easy, the precursor alone first goes on depositing at 150 °C in rev-vdW-DF2. Only bare C atoms and chains become graphite, so any other fragments can jam the face, and delay that by over 100 K. Near or below the simulated amounts of N*, DFT's layers rebuild the face or react, so their saturation is unsure, and a real face may go on reacting.", "rev-vdW-DF2": 323.0, "r²SCAN+rVV10": 348.0, "optB88-vdW": 323.0}, {"member": "C54-TiSi₂(131)", "note": "None up to 923 K in RPBE. Perhaps lower in rev-vdW-DF2, r²SCAN+rVV10 and optB88-vdW. The precursor's carbon has no sink in the model's main runs, so any that stays shuts the face, and limits the growth by assumption. A lack of deposition by the precursor alone, or a window's upper end, is therefore no sign that it's stable. In the other limit, if its carbon can also become graphite with no barrier, which may be too easy, the precursor alone first goes on depositing at 375 °C in rev-vdW-DF2. Only bare C atoms and chains become graphite, so any other fragments can jam the face, and delay that by over 100 K. Near or below the simulated amounts of N*, DFT's layers rebuild the face or react, so their saturation is unsure, and a real face may go on reacting.", "rev-vdW-DF2": 323.0, "r²SCAN+rVV10": 323.0, "optB88-vdW": 323.0}, {"member": "TiSi(210)", "note": "None up to 923 K in RPBE. Perhaps lower in rev-vdW-DF2 and optB88-vdW. With shared crowding, 398 K. Any metal from the precursor by itself grows at this compound face's rates, though it would soon cover the face, so such growth may be false. The precursor's carbon has no sink in the model's main runs, so any that stays shuts the face, and limits the growth by assumption. A lack of deposition by the precursor alone, or a window's upper end, is therefore no sign that it's stable. In the other limit, if its carbon can also become graphite with no barrier, which may be too easy, the precursor alone first goes on depositing at 200 °C in rev-vdW-DF2. Only bare C atoms and chains become graphite, so any other fragments can jam the face, and delay that by over 100 K. Near or below the simulated amounts of N*, DFT's layers rebuild the face or react, so their saturation is unsure, and a real face may go on reacting.", "rev-vdW-DF2": 323.0, "r²SCAN+rVV10": 398.0, "optB88-vdW": 323.0}, {"member": "Ti₅Si₃(0001)", "note": "None up to 923 K in RPBE. Perhaps lower in rev-vdW-DF2, r²SCAN+rVV10 and optB88-vdW. The precursor's carbon has no sink in the model's main runs, so any that stays shuts the face, and limits the growth by assumption. A lack of deposition by the precursor alone, or a window's upper end, is therefore no sign that it's stable. In the other limit, if its carbon can also become graphite with no barrier, which may be too easy, the precursor alone still stops up to 650 °C in rev-vdW-DF2. Other residues, or fragments that don't reach bare C, can still shut the face, so that is no sign of stability either.", "rev-vdW-DF2": 323.0, "r²SCAN+rVV10": 323.0, "optB88-vdW": 323.0}], "agreement": {"margin": 25.0, "all methods": {"on_each_member's_sign": {"agree": 5, "disagree": 0}, "on_each_pair's_order": {"agree": 0, "disagree": 0, "too_close_to_tell": 10}}, "r²SCAN+rVV10 against rev-vdW-DF2": {"on_each_member's_sign": {"agree": 5, "disagree": 0}, "on_each_pair's_order": {"agree": 0, "disagree": 0, "too_close_to_tell": 10}, "mean_difference": 20.0, "mean_absolute_difference_as_percent_of_the_mean_size": 6.2, "mean_absolute_difference_in_changes_between_members_as_percent_of_their_mean_size": null}, "optB88-vdW against rev-vdW-DF2": {"on_each_member's_sign": {"agree": 5, "disagree": 0}, "on_each_pair's_order": {"agree": 0, "disagree": 0, "too_close_to_tell": 10}, "mean_difference": 0.0, "mean_absolute_difference_as_percent_of_the_mean_size": 0.0, "mean_absolute_difference_in_changes_between_members_as_percent_of_their_mean_size": null}}}, {"quantity": "the lowest temperature at which the precursor by itself goes on depositing if its carbon can also become graphite with no barrier, in K", "methods_and_checks": ["Our own mean-field simulations of thermal ALD on one face of the film, every 25 °C from 50 to 650 °C, with rate constants from plane-wave DFT: rev-vdW-DF2's structures and vibrations, and each functional's single points. Doses are 10 Pa of the precursor for 2 s and 100 Pa of each co-reactant for 10 s. optB88-vdW is close kin to rev-vdW-DF2, and RPBE has no dispersion, which can give a molecule a false barrier to landing. The model has only the film's own surface and buries free carbon only where a quantity says so, so it can miss the decomposition that ends a real window. It assumes that by-products never return, so that an uphill cycle can run, that a dose of Si or B limits itself, and that just one layer of a compound film can react in a cycle, and mixes freely. It also assumes that H and a co-reactant's own species don't crowd the precursor's, though in DFT's layers they do. Many windows rest on that, so a note gives rev-vdW-DF2's value with shared crowding where it differs. Each cycle has its own list of steps, whose choice can change a carbon-bearing precursor's growth hundreds of times, and decide whether there is any. A full layer can jam, since a step's products need their whole size in it, which can give a false lack of growth. Growth can be very sensitive to those sizes: making one residue 7% smaller cut one cycle's a hundredfold, and giving fragments that differ only in H their own sizes, in place of one, moved some onsets by over 200 K, in several functionals alike. Growth counts as the film's where it's near its composition, the precursor doesn't go on depositing with its residues, and no one foreign solid stays favoured, with over one atom a nm² of its foreign elements on the face, through all the doses (in unlimited growth, the precursor's) of the last cycle, or of most of the last ones where they swing. One usually is after some dose, so a real film may be impure. Growth doesn't count as self-limited where a longer dose of the precursor, or of a co-reactant with Al or Zn, was found to raise the deposit steeply, to several layers. All four functionals put every checked deposition from a halide, a carbonyl or RuO4 too far uphill, by about half of its enthalpy's mean size, so a lack of growth, or etching, may be false even where they agree. This model missed our pass mark against published processes (70% of each outcome right, and temperatures within 50 K, better than guessing their median and 75% in order). So did an earlier version, whose cases guided its changes. It ran at its own doses, on flat faces, and is fitted to no case, but wasn't built blind to any. Growth counted, self-limited or not, at any temperature that the paper tried, unless one foreign solid stayed favoured. The figures are rev-vdW-DF2's. Its new cases are too few for a pass. Of 6 processes that grew the metal, it grew it in 3, but all of those are just old cases with one more dose. In 6 that grew an oxide or a nitride, it grew no metal, but nothing else either. For 7 precursors, its temperatures of decomposition were a mean 219 K from the published ones (42% of the absolute temperature; +162 K with its sign), or 120 K (23%; +40 K) if their carbon can become graphite, against 85 K for guessing their median. Many of the published ones are only upper bounds, and one is disputed. On the old cases, which are no test of the changes, it grew the metal in 19 of the 24 that did (RPBE in 4, and rev-vdW-DF2 in 2 if every adsorbate crowds every other), and wrongly in 3 of the 11 that didn't. It was off by 78 K (16%; +58 K) in 18 lowest reported temperatures of growth, against 47 K for guessing, and by 267 K (50%; +255 K) in 8 of decomposition, or 126 K (24%; +37 K) with graphite, against 86 K. Temperatures outside 50 to 650 °C count as those ends, and without graphite 9 of the 15 precursors didn't decompose below 650 °C. Most of the processes that grew the metal burn the ligands of Ru, Rh or Ir, and none confirms the model's growth from a chloride, or of a silicide or an aluminide. The model also missed our pass mark on published processes for Co, Cu, Ni, Pt, W and four nitrides, with no silicide or aluminide among them. They were listed beforehand, but the model was then changed after runs on closely related cycles, and a few weren't calculated. In rev-vdW-DF2 it grew the metal in 13 of 15 that did (7 if every adsorbate crowds every other, and 4 in RPBE), though two of those were only a Cu precursor's own decomposition. The count stayed at 13 until more of nitrogen's steps were added, which made it 14, but that came after these results had been seen, so the gain is no test. It grew the metal in just 2 of 12 more that had been set aside as poorer tests. It grew a conducting nitride in 2 of 10 that did, and only from 450 °C. Of 28 that gave an oxide, another nitride or nothing, it wrongly grew the conductor in 11 (4 with that crowding), and nothing in 14. With O₂ or O₃ as the only co-reactant, all 12 processes of Co, Cu, Ni and W really gave oxides, but it gave the metal in 7. It was off by a mean 122 K (23% of the absolute temperature; +89 K with its sign) in 11 lowest reported temperatures of growth, most of all on the nitrides, against 79 K for guessing their median. In 11 temperatures of decomposition, many only bounds and none on Cu or Ni, it was off by 264 K (51%; +264 K), or 135 K (26%; +84 K) with graphite, against 66 K. Those figures count as 650 °C the 2 that didn't grow below that, and the 7 that didn't decompose (1 with graphite)."], "members": [{"member": "C49-TiSi₂(021)", "note": "No temperature can be given in RPBE. With shared crowding, none. The precursor's carbon has no sink in the model's main runs, so any that stays shuts the face, and limits the growth by assumption. A lack of deposition by the precursor alone, or a window's upper end, is therefore no sign that it's stable. In the other limit, if its carbon can also become graphite with no barrier, which may be too easy, the precursor alone first goes on depositing at 600 °C in rev-vdW-DF2. Only bare C atoms and chains become graphite, so any other fragments can jam the face, and delay that by over 100 K.", "rev-vdW-DF2": 873.0, "r²SCAN+rVV10": 923.0, "optB88-vdW": 898.0}, {"member": "C54-TiSi₂(111)", "note": "No temperature can be given in RPBE. Any metal from the precursor by itself grows at this compound face's rates, though it would soon cover the face, so such growth may be false. The precursor's carbon has no sink in the model's main runs, so any that stays shuts the face, and limits the growth by assumption. A lack of deposition by the precursor alone, or a window's upper end, is therefore no sign that it's stable. In the other limit, if its carbon can also become graphite with no barrier, which may be too easy, the precursor alone first goes on depositing at 150 °C in rev-vdW-DF2. Only bare C atoms and chains become graphite, so any other fragments can jam the face, and delay that by over 100 K. Near or below the simulated amounts of N*, DFT's layers rebuild the face or react, so their saturation is unsure, and a real face may go on reacting.", "rev-vdW-DF2": 423.0, "r²SCAN+rVV10": 448.0, "optB88-vdW": 423.0}, {"member": "C54-TiSi₂(131)", "note": "No temperature can be given in RPBE. With shared crowding, 623 K. The precursor's carbon has no sink in the model's main runs, so any that stays shuts the face, and limits the growth by assumption. A lack of deposition by the precursor alone, or a window's upper end, is therefore no sign that it's stable. In the other limit, if its carbon can also become graphite with no barrier, which may be too easy, the precursor alone first goes on depositing at 375 °C in rev-vdW-DF2. Only bare C atoms and chains become graphite, so any other fragments can jam the face, and delay that by over 100 K. Near or below the simulated amounts of N*, DFT's layers rebuild the face or react, so their saturation is unsure, and a real face may go on reacting.", "rev-vdW-DF2": 648.0, "r²SCAN+rVV10": 923.0, "optB88-vdW": 673.0}, {"member": "TiSi(210)", "note": "No temperature can be given in RPBE. With shared crowding, 498 K. Any metal from the precursor by itself grows at this compound face's rates, though it would soon cover the face, so such growth may be false. The precursor's carbon has no sink in the model's main runs, so any that stays shuts the face, and limits the growth by assumption. A lack of deposition by the precursor alone, or a window's upper end, is therefore no sign that it's stable. In the other limit, if its carbon can also become graphite with no barrier, which may be too easy, the precursor alone first goes on depositing at 200 °C in rev-vdW-DF2. Only bare C atoms and chains become graphite, so any other fragments can jam the face, and delay that by over 100 K. Near or below the simulated amounts of N*, DFT's layers rebuild the face or react, so their saturation is unsure, and a real face may go on reacting.", "rev-vdW-DF2": 473.0, "r²SCAN+rVV10": 523.0, "optB88-vdW": 498.0}, {"member": "Ti₅Si₃(0001)", "note": "No temperature can be given in rev-vdW-DF2, r²SCAN+rVV10, optB88-vdW and RPBE. The precursor's carbon has no sink in the model's main runs, so any that stays shuts the face, and limits the growth by assumption. A lack of deposition by the precursor alone, or a window's upper end, is therefore no sign that it's stable. In the other limit, if its carbon can also become graphite with no barrier, which may be too easy, the precursor alone still stops up to 650 °C in rev-vdW-DF2. Other residues, or fragments that don't reach bare C, can still shut the face, so that is no sign of stability either."}], "agreement": {"margin": 25.0, "all methods": {"on_each_member's_sign": {"agree": 4, "disagree": 0}, "on_each_pair's_order": {"agree": 5, "disagree": 0, "too_close_to_tell": 1}}, "r²SCAN+rVV10 against rev-vdW-DF2": {"on_each_member's_sign": {"agree": 4, "disagree": 0}, "on_each_pair's_order": {"agree": 5, "disagree": 0, "too_close_to_tell": 1}, "mean_difference": 100.0, "mean_absolute_difference_as_percent_of_the_mean_size": 16.5, "mean_absolute_difference_in_changes_between_members_as_percent_of_their_mean_size": 49.2}, "optB88-vdW against rev-vdW-DF2": {"on_each_member's_sign": {"agree": 4, "disagree": 0}, "on_each_pair's_order": {"agree": 6, "disagree": 0}, "mean_difference": 18.8, "mean_absolute_difference_as_percent_of_the_mean_size": 3.1, "mean_absolute_difference_in_changes_between_members_as_percent_of_their_mean_size": 4.9}}}, {"quantity": "the width of the film's window of self-limited growth up to 400 °C, in K (25 for each temperature in it)", "methods_and_checks": ["Our own mean-field simulations of thermal ALD on one face of the film, every 25 °C from 50 to 650 °C, with rate constants from plane-wave DFT: rev-vdW-DF2's structures and vibrations, and each functional's single points. Doses are 10 Pa of the precursor for 2 s and 100 Pa of each co-reactant for 10 s. optB88-vdW is close kin to rev-vdW-DF2, and RPBE has no dispersion, which can give a molecule a false barrier to landing. The model has only the film's own surface and buries free carbon only where a quantity says so, so it can miss the decomposition that ends a real window. It assumes that by-products never return, so that an uphill cycle can run, that a dose of Si or B limits itself, and that just one layer of a compound film can react in a cycle, and mixes freely. It also assumes that H and a co-reactant's own species don't crowd the precursor's, though in DFT's layers they do. Many windows rest on that, so a note gives rev-vdW-DF2's value with shared crowding where it differs. Each cycle has its own list of steps, whose choice can change a carbon-bearing precursor's growth hundreds of times, and decide whether there is any. A full layer can jam, since a step's products need their whole size in it, which can give a false lack of growth. Growth can be very sensitive to those sizes: making one residue 7% smaller cut one cycle's a hundredfold, and giving fragments that differ only in H their own sizes, in place of one, moved some onsets by over 200 K, in several functionals alike. Growth counts as the film's where it's near its composition, the precursor doesn't go on depositing with its residues, and no one foreign solid stays favoured, with over one atom a nm² of its foreign elements on the face, through all the doses (in unlimited growth, the precursor's) of the last cycle, or of most of the last ones where they swing. One usually is after some dose, so a real film may be impure. Growth doesn't count as self-limited where a longer dose of the precursor, or of a co-reactant with Al or Zn, was found to raise the deposit steeply, to several layers. All four functionals put every checked deposition from a halide, a carbonyl or RuO4 too far uphill, by about half of its enthalpy's mean size, so a lack of growth, or etching, may be false even where they agree. This model missed our pass mark against published processes (70% of each outcome right, and temperatures within 50 K, better than guessing their median and 75% in order). So did an earlier version, whose cases guided its changes. It ran at its own doses, on flat faces, and is fitted to no case, but wasn't built blind to any. Growth counted, self-limited or not, at any temperature that the paper tried, unless one foreign solid stayed favoured. The figures are rev-vdW-DF2's. Its new cases are too few for a pass. Of 6 processes that grew the metal, it grew it in 3, but all of those are just old cases with one more dose. In 6 that grew an oxide or a nitride, it grew no metal, but nothing else either. For 7 precursors, its temperatures of decomposition were a mean 219 K from the published ones (42% of the absolute temperature; +162 K with its sign), or 120 K (23%; +40 K) if their carbon can become graphite, against 85 K for guessing their median. Many of the published ones are only upper bounds, and one is disputed. On the old cases, which are no test of the changes, it grew the metal in 19 of the 24 that did (RPBE in 4, and rev-vdW-DF2 in 2 if every adsorbate crowds every other), and wrongly in 3 of the 11 that didn't. It was off by 78 K (16%; +58 K) in 18 lowest reported temperatures of growth, against 47 K for guessing, and by 267 K (50%; +255 K) in 8 of decomposition, or 126 K (24%; +37 K) with graphite, against 86 K. Temperatures outside 50 to 650 °C count as those ends, and without graphite 9 of the 15 precursors didn't decompose below 650 °C. Most of the processes that grew the metal burn the ligands of Ru, Rh or Ir, and none confirms the model's growth from a chloride, or of a silicide or an aluminide. The model also missed our pass mark on published processes for Co, Cu, Ni, Pt, W and four nitrides, with no silicide or aluminide among them. They were listed beforehand, but the model was then changed after runs on closely related cycles, and a few weren't calculated. In rev-vdW-DF2 it grew the metal in 13 of 15 that did (7 if every adsorbate crowds every other, and 4 in RPBE), though two of those were only a Cu precursor's own decomposition. The count stayed at 13 until more of nitrogen's steps were added, which made it 14, but that came after these results had been seen, so the gain is no test. It grew the metal in just 2 of 12 more that had been set aside as poorer tests. It grew a conducting nitride in 2 of 10 that did, and only from 450 °C. Of 28 that gave an oxide, another nitride or nothing, it wrongly grew the conductor in 11 (4 with that crowding), and nothing in 14. With O₂ or O₃ as the only co-reactant, all 12 processes of Co, Cu, Ni and W really gave oxides, but it gave the metal in 7. It was off by a mean 122 K (23% of the absolute temperature; +89 K with its sign) in 11 lowest reported temperatures of growth, most of all on the nitrides, against 79 K for guessing their median. In 11 temperatures of decomposition, many only bounds and none on Cu or Ni, it was off by 264 K (51%; +264 K), or 135 K (26%; +84 K) with graphite, against 66 K. Those figures count as 650 °C the 2 that didn't grow below that, and the 7 that didn't decompose (1 with graphite)."], "members": [{"member": "C49-TiSi₂(021)", "note": "The precursor's carbon has no sink in the model's main runs, so any that stays shuts the face, and limits the growth by assumption. A lack of deposition by the precursor alone, or a window's upper end, is therefore no sign that it's stable. In the other limit, if its carbon can also become graphite with no barrier, which may be too easy, the precursor alone first goes on depositing at 600 °C in rev-vdW-DF2. Only bare C atoms and chains become graphite, so any other fragments can jam the face, and delay that by over 100 K.", "rev-vdW-DF2": 0.0, "r²SCAN+rVV10": 0.0, "optB88-vdW": 0.0, "RPBE": 0.0}, {"member": "C54-TiSi₂(111)", "note": "Any metal from the precursor by itself grows at this compound face's rates, though it would soon cover the face, so such growth may be false. The precursor's carbon has no sink in the model's main runs, so any that stays shuts the face, and limits the growth by assumption. A lack of deposition by the precursor alone, or a window's upper end, is therefore no sign that it's stable. In the other limit, if its carbon can also become graphite with no barrier, which may be too easy, the precursor alone first goes on depositing at 150 °C in rev-vdW-DF2. Only bare C atoms and chains become graphite, so any other fragments can jam the face, and delay that by over 100 K. Near or below the simulated amounts of N* and Si*, DFT's layers rebuild the face or react, so their saturation is unsure, and a real face may go on reacting.", "rev-vdW-DF2": 0.0, "r²SCAN+rVV10": 0.0, "optB88-vdW": 0.0, "RPBE": 0.0}, {"member": "C54-TiSi₂(131)", "note": "The precursor's carbon has no sink in the model's main runs, so any that stays shuts the face, and limits the growth by assumption. A lack of deposition by the precursor alone, or a window's upper end, is therefore no sign that it's stable. In the other limit, if its carbon can also become graphite with no barrier, which may be too easy, the precursor alone first goes on depositing at 375 °C in rev-vdW-DF2. Only bare C atoms and chains become graphite, so any other fragments can jam the face, and delay that by over 100 K. Near or below the simulated amounts of N*, DFT's layers rebuild the face or react, so their saturation is unsure, and a real face may go on reacting.", "rev-vdW-DF2": 0.0, "r²SCAN+rVV10": 0.0, "optB88-vdW": 0.0, "RPBE": 0.0}, {"member": "TiSi(210)", "note": "Any metal from the precursor by itself grows at this compound face's rates, though it would soon cover the face, so such growth may be false. The precursor's carbon has no sink in the model's main runs, so any that stays shuts the face, and limits the growth by assumption. A lack of deposition by the precursor alone, or a window's upper end, is therefore no sign that it's stable. In the other limit, if its carbon can also become graphite with no barrier, which may be too easy, the precursor alone first goes on depositing at 200 °C in rev-vdW-DF2. Only bare C atoms and chains become graphite, so any other fragments can jam the face, and delay that by over 100 K. In rev-vdW-DF2 at 325 to 350 °C a dose converts or removes nearly all of the main solid in the one layer within reach, so with a deeper reach it might go on. Near or below the simulated amounts of N*, DFT's layers rebuild the face or react, so their saturation is unsure, and a real face may go on reacting.", "rev-vdW-DF2": 0.0, "r²SCAN+rVV10": 0.0, "optB88-vdW": 0.0, "RPBE": 0.0}, {"member": "Ti₅Si₃(0001)", "note": "The precursor's carbon has no sink in the model's main runs, so any that stays shuts the face, and limits the growth by assumption. A lack of deposition by the precursor alone, or a window's upper end, is therefore no sign that it's stable. In the other limit, if its carbon can also become graphite with no barrier, which may be too easy, the precursor alone still stops up to 650 °C in rev-vdW-DF2. Other residues, or fragments that don't reach bare C, can still shut the face, so that is no sign of stability either. In rev-vdW-DF2 at 350 to 400 °C a dose converts or removes nearly all of the main solid in the one layer within reach, so with a deeper reach it might go on.", "rev-vdW-DF2": 0.0, "r²SCAN+rVV10": 0.0, "optB88-vdW": 0.0, "RPBE": 0.0}], "agreement": {"margin": 25.0, "all methods but RPBE": {"on_each_member's_sign": {"agree": 0, "disagree": 0, "too_close_to_tell": 5}, "on_each_pair's_order": {"agree": 0, "disagree": 0, "too_close_to_tell": 10}}, "all methods": {"on_each_member's_sign": {"agree": 0, "disagree": 0, "too_close_to_tell": 5}, "on_each_pair's_order": {"agree": 0, "disagree": 0, "too_close_to_tell": 10}}, "r²SCAN+rVV10 against rev-vdW-DF2": {"on_each_member's_sign": {"agree": 0, "disagree": 0, "too_close_to_tell": 5}, "on_each_pair's_order": {"agree": 0, "disagree": 0, "too_close_to_tell": 10}, "mean_difference": 0.0, "mean_absolute_difference_as_percent_of_the_mean_size": null, "mean_absolute_difference_in_changes_between_members_as_percent_of_their_mean_size": null}, "optB88-vdW against rev-vdW-DF2": {"on_each_member's_sign": {"agree": 0, "disagree": 0, "too_close_to_tell": 5}, "on_each_pair's_order": {"agree": 0, "disagree": 0, "too_close_to_tell": 10}, "mean_difference": 0.0, "mean_absolute_difference_as_percent_of_the_mean_size": null, "mean_absolute_difference_in_changes_between_members_as_percent_of_their_mean_size": null}, "RPBE against rev-vdW-DF2": {"on_each_member's_sign": {"agree": 0, "disagree": 0, "too_close_to_tell": 5}, "on_each_pair's_order": {"agree": 0, "disagree": 0, "too_close_to_tell": 10}, "mean_difference": 0.0, "mean_absolute_difference_as_percent_of_the_mean_size": null, "mean_absolute_difference_in_changes_between_members_as_percent_of_their_mean_size": null}}}]}